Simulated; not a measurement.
{"material": "R-3m PtTe(0001) on Fm-3m NaCl(100)", "family": "metals on semiconductors and insulators", "design": {"substrate": "NaCl", "film": "PtTe", "fit": 1}, "method": "One abrupt interface between two stoichiometric slabs in vacuum, at 0 K, with the film strained to the substrate. Indices are on the axes of each space group's standard setting. Each crystal was relaxed beforehand in r²SCAN+rVV10 in VASP. The learned potential PET-MAD ranked its faces and endings, and with D3 chose the arrangement, and but for magnetic metals and some other magnets set the film's thinning and inner displacements and each slab's far face, which DFT holds as they are. r²SCAN+rVV10 in our DFT code (PAW, 480 eV, dipole correction) relaxed up to 6 Å on each side of the interface, and the same atoms of each slab alone, for up to three pairs of endings. The values are those of the pair with the highest work of separation less the cost of its two cuts, which is the potential's less what the bare slabs gain in DFT. Band edges are those of the unstrained bulk crystals in HSE06, plus any spin–orbit shift from r²SCAN in VASP, lined up by the atoms' potentials in each slab's middle, and followed to the interface along any field there.", "check_against_measurements": {"summary": "The barriers were compared with published measurements on 249 pairs, whatever face was measured and with a pair's two barriers related by its measured gap, and were 0.45 eV off for electrons and 0.53 for holes (root mean square), with the largest misses on wide gaps. Their differences between two substrates under one metal beat predicting none, though for electrons only narrowly without the gaps of over 5 eV, but those between two metals on one substrate didn't: they were 0.44 eV off against 0.38, though 70% of those measured at 0.2 eV or more had the right sign. The works were compared with those of 62 pairs, mostly from liquid drops on ceramics or glass and then raised by 28% (the median by which the solid metals' calculated surface energies exceed their liquids' measured surface tensions), and were 0.76 J/m² too high on average, most of all on nitrides, SiC and diamond, and their differences were worse than predicting none (1.04 against 0.54 J/m²). The dipole is unchecked. Where two metals' barriers were calculated to differ by 0.65 eV or more, the measured difference was typically a third of that, so a ranking of metals is the calculation's, and may not hold in real contacts. The 25 electron barriers that were calculated at 0.6 eV or less, with 1.5 eV or more for holes, were 0.5 eV too low on average. About a fifth of the library was added after this comparison: most of its magnets, ordered alloys and semimetals, every crystal of over 24 atoms, and those with Pr, Nd or a noble gas. Eleven electron barriers with those metals, seven of them Cr's, were then 0.77 eV off, or 0.43 without Cr on BN, which was 2.2 eV too low. Three more were stopped unfinished.", "properties": {"electron barrier": {"bar": "missed, with an error in a change of substrate of 0.63 eV, against a bar of 0.40 and 1.31 for predicting no change", "least_change_taken_as_resolved": "0.65 eV"}, "hole barrier": {"bar": "missed, with an error in a change of substrate of 0.80 eV, against a bar of 0.40 and 1.71 for predicting no change", "least_change_taken_as_resolved": "0.8 eV"}}, "failed": {"a barrier's change between two metals on one substrate": "an error of 0.44 eV, against a bar of 0.40 and 0.38 for predicting no change", "work of separation": "an error in a change of 1.04 J/m², against a bar of 0.45 and 0.54 for predicting no change"}}, "known_limit": "Against measurements of liquid metals on crystals with a gap, this method's works of separation did worse than predicting no change. They are those of ideal, clean faces, and can be many times the measured ones, above all on diamond, SiC and nitrides. Our DFT code often warns that a k-mesh, which is shifted off Γ, lacks the crystal's symmetry. For 107 bulk crystals with that warning, the HSE06 gaps were within 0.1 eV of VASP's. Its effect on the slabs is untested.", "warnings": ["Nothing tests how far the two crystals would react in time, or whether this interface could be grown. Other faces, endings or oxygen contents can give very different values."], "substrate": {"formula": "NaCl", "space_group": "Fm-3m", "lattice_lengths_A": [5.551, 5.551, 5.551], "face": "(100)", "cells_in_the_ending": 1, "outer_planes_before_relaxing": "NaCl, NaCl at 2.8 Å", "on_the_relaxed_bare_face": "each element's outermost atom lies at a depth of 0.0 Å for Cl and 0.1 Å for Na", "hse06_gap_eV": 6.69, "r2scan_rvv10_gap_without_spin_orbit_coupling_eV": 6.02, "spin_orbit_coupling_included": false, "bare_ionisation_energy_eV": 7.54, "bare_electron_affinity_eV": 0.86}, "film": {"formula": "PtTe", "space_group": "R-3m", "lattice_lengths_A": [3.96, 3.96, 20.328], "face": "(0001)", "cells_in_the_ending": 1, "outer_planes_before_relaxing": "Te, Pt at 1.2 Å, Pt at 2.7 Å", "on_the_relaxed_bare_face": "each element's outermost atom lies at a depth of 0.0 Å for Te and 1.3 Å for Pt", "note": "The lattice lengths are the unstrained crystal's, and the bare levels the strained film's.", "bare_work_function_eV": 4.69}, "fit": "6 cells of PtTe(0001) on 5 of NaCl(100), with [1-210] along [011], in 77.0 Å² and 118 atoms; the film is strained by −0.9% and −4.6% in the plane and +4.1% along its normal", "values": {"electron_barrier_eV": 3.7, "hole_barrier_eV": 2.99, "work_of_separation_J_per_m2": 0.23, "shortest_distance_across_A": 3.44, "interface_dipole_eV": 0.13}, "standard_errors": {}, "definitions": {"electron_barrier_eV": "The substrate's conduction edge less the Fermi level.", "hole_barrier_eV": "The Fermi level less the substrate's valence edge.", "work_of_separation_J_per_m2": "The energy to part the interface into two relaxed slabs, with the film still strained.", "shortest_distance_across_A": "The shortest distance between an atom of the substrate and one of the film.", "interface_dipole_eV": "How far joining raises the film's levels against the substrate's, from where a common vacuum level puts them."}, "search": ["the learned potential PET-MAD, with D3's dispersion, relaxed 32 placings, and has a work of separation of 0.29 J/m² for this one", "NaCl ends, before relaxing and in one cell of its face, in NaCl, NaCl at 2.8 Å", "PtTe ends, before relaxing and in one cell of its face, in Te, Pt at 1.2 Å, Pt at 2.7 Å"], "other_endings": [], "bonding": "shortest distance across 3.44 Å (Te–Na, the film's atom first); contacts within 1.17 times their covalent radii and 0.7 Å of both atoms' shortest: Te–Na 1.3 per nm² at 3.44 Å", "structure": {"cell_A": [[3.925, 0.0, 0.0], [0.0, 19.627, 0.0], [0.0, 0.0, 44.8]], "symbols": "Na Cl Na Cl Na Cl Na Cl Na Cl Na Cl Na Cl Na Cl Na Cl Na Cl Na Cl Na Cl Na Cl Na Cl Na Cl Na Cl Na Cl Na Cl Na Cl Na Cl Na Cl Na Cl Na Cl Na Cl Na Cl Na Cl Na Cl Na Cl Na Cl Na Cl Na Cl Na Cl Na Cl Na Cl Na Cl Te Pt Pt Te Te Pt Pt Te Te Pt Pt Te Te Pt Pt Te Te Pt Pt Te Te Pt Pt Te Te Pt Pt Te Te Pt Pt Te Te Pt Pt Te Te Pt Pt Te Te Pt Pt Te Te Pt Pt Te", "substrate_atoms": 70, "positions_from_the_learned_potential_A": [[0.0, 3.92, 6.89], [1.97, 1.96, 6.78], [1.97, 1.97, 9.59], [0.0, 3.92, 9.63], [0.0, 0.0, 12.39], [1.96, 1.96, 12.39], [1.96, 1.96, 15.17], [3.93, 0.0, 15.17], [0.0, 0.0, 17.94], [1.96, 1.96, 17.94], [1.95, 1.95, 20.7], [3.92, 19.61, 20.72], [3.92, 19.61, 23.47], [1.96, 1.96, 23.44], [0.0, 7.85, 6.89], [1.97, 5.89, 6.78], [1.97, 5.89, 9.59], [0.0, 7.85, 9.63], [0.0, 3.93, 12.39], [1.96, 5.89, 12.39], [1.96, 5.89, 15.17], [3.93, 3.93, 15.17], [0.0, 3.93, 17.94], [1.96, 5.89, 17.94], [1.95, 5.89, 20.74], [3.91, 3.94, 20.73], [3.92, 3.93, 23.47], [1.95, 5.9, 23.59], [0.0, 11.78, 6.89], [1.97, 9.81, 6.78], [1.97, 9.82, 9.59], [0.0, 11.78, 9.63], [0.0, 7.85, 12.39], [1.96, 9.81, 12.39], [1.96, 9.81, 15.17], [3.93, 7.85, 15.17], [0.0, 7.85, 17.94], [1.96, 9.81, 17.94], [1.96, 9.81, 20.72], [3.92, 7.85, 20.74], [3.92, 7.86, 23.47], [1.96, 9.83, 23.5], [0.0, 15.7, 6.89], [1.97, 13.74, 6.78], [1.97, 13.74, 9.59], [0.0, 15.7, 9.63], [0.0, 11.78, 12.39], [1.96, 13.74, 12.39], [1.96, 13.74, 15.17], [3.93, 11.78, 15.17], [0.0, 11.78, 17.94], [1.96, 13.74, 17.94], [1.96, 13.73, 20.72], [3.92, 11.78, 20.71], [0.0, 11.77, 23.45], [1.97, 13.72, 23.52], [0.0, 19.63, 6.89], [1.97, 17.66, 6.78], [1.97, 17.67, 9.59], [0.0, 19.63, 9.63], [0.0, 15.7, 12.39], [1.96, 17.66, 12.39], [1.96, 17.66, 15.17], [3.93, 15.7, 15.17], [0.0, 15.7, 17.94], [1.96, 17.66, 17.94], [1.96, 17.66, 20.73], [3.92, 15.7, 20.73], [3.92, 15.69, 23.46], [1.96, 17.65, 23.56], [1.89, 11.09, 38.02], [3.86, 12.13, 36.69], [1.89, 13.19, 35.16], [3.85, 14.23, 33.83], [3.85, 12.03, 31.01], [1.88, 13.07, 29.66], [1.89, 10.85, 28.14], [3.85, 11.91, 26.82], [3.86, 7.81, 38.02], [1.89, 8.86, 36.69], [3.85, 9.92, 35.16], [1.89, 10.96, 33.83], [1.89, 8.78, 31.04], [3.85, 9.8, 29.68], [3.85, 7.56, 28.21], [1.88, 8.6, 26.88], [1.89, 4.54, 38.02], [3.86, 5.59, 36.69], [1.89, 6.64, 35.16], [3.85, 7.69, 33.83], [3.85, 5.5, 31.09], [1.89, 6.54, 29.75], [1.89, 4.31, 28.26], [3.85, 5.32, 26.91], [3.86, 1.27, 38.02], [1.89, 2.32, 36.69], [3.85, 3.37, 35.16], [1.89, 4.42, 33.83], [1.89, 2.21, 31.11], [3.85, 3.26, 29.78], [3.85, 1.04, 28.27], [1.89, 2.08, 26.96], [1.89, 17.63, 38.02], [3.86, 18.67, 36.69], [1.89, 0.1, 35.16], [3.85, 1.15, 33.83], [3.85, 18.54, 31.09], [1.89, 19.61, 29.78], [1.89, 17.43, 28.2], [3.85, 18.48, 26.88], [3.86, 14.36, 38.02], [1.89, 15.4, 36.69], [3.85, 16.46, 35.16], [1.89, 17.51, 33.83], [1.89, 15.29, 31.03], [3.85, 16.34, 29.7], [3.85, 14.14, 28.14], [1.88, 15.23, 26.85]], "relaxed_positions_A": [[0.0, 3.92, 6.89], [1.97, 1.96, 6.78], [1.97, 1.97, 9.59], [0.0, 3.92, 9.63], [0.0, 0.0, 12.39], [1.96, 1.96, 12.39], [1.96, 1.96, 15.17], [3.93, 0.0, 15.17], [0.0, 0.0, 17.94], [1.96, 1.96, 17.94], [1.96, 1.96, 20.7], [3.92, 19.61, 20.71], [3.92, 19.6, 23.46], [1.97, 1.95, 23.45], [0.0, 7.85, 6.89], [1.97, 5.89, 6.78], [1.97, 5.89, 9.59], [0.0, 7.85, 9.63], [0.0, 3.93, 12.39], [1.96, 5.89, 12.39], [1.96, 5.89, 15.17], [3.93, 3.93, 15.17], [0.0, 3.93, 17.94], [1.96, 5.89, 17.94], [1.96, 5.89, 20.75], [3.92, 3.94, 20.72], [3.92, 3.94, 23.46], [1.96, 5.91, 23.57], [0.0, 11.78, 6.89], [1.97, 9.81, 6.78], [1.97, 9.82, 9.59], [0.0, 11.78, 9.63], [0.0, 7.85, 12.39], [1.96, 9.81, 12.39], [1.96, 9.81, 15.17], [3.93, 7.85, 15.17], [0.0, 7.85, 17.94], [1.96, 9.81, 17.94], [1.96, 9.82, 20.72], [3.92, 7.85, 20.72], [3.92, 7.87, 23.48], [1.96, 9.84, 23.49], [0.0, 15.7, 6.89], [1.97, 13.74, 6.78], [1.97, 13.74, 9.59], [0.0, 15.7, 9.63], [0.0, 11.78, 12.39], [1.96, 13.74, 12.39], [1.96, 13.74, 15.17], [3.93, 11.78, 15.17], [0.0, 11.78, 17.94], [1.96, 13.74, 17.94], [1.96, 13.73, 20.73], [3.92, 11.78, 20.7], [0.0, 11.78, 23.44], [1.96, 13.72, 23.52], [0.0, 19.63, 6.89], [1.97, 17.66, 6.78], [1.97, 17.67, 9.59], [0.0, 19.63, 9.63], [0.0, 15.7, 12.39], [1.96, 17.66, 12.39], [1.96, 17.66, 15.17], [3.93, 15.7, 15.17], [0.0, 15.7, 17.94], [1.96, 17.66, 17.94], [1.96, 17.66, 20.74], [3.92, 15.7, 20.72], [3.92, 15.68, 23.47], [1.96, 17.64, 23.55], [1.89, 11.04, 38.07], [3.85, 12.08, 36.74], [1.89, 13.14, 35.21], [3.85, 14.18, 33.88], [3.85, 12.03, 31.03], [1.89, 13.07, 29.72], [1.89, 10.86, 28.19], [3.85, 11.91, 26.88], [3.85, 7.76, 38.07], [1.89, 8.81, 36.74], [3.85, 9.87, 35.21], [1.89, 10.91, 33.88], [1.89, 8.78, 31.07], [3.85, 9.8, 29.74], [3.85, 7.57, 28.24], [1.88, 8.61, 26.93], [1.89, 4.49, 38.07], [3.85, 5.54, 36.74], [1.89, 6.59, 35.21], [3.85, 7.64, 33.88], [3.85, 5.5, 31.11], [1.89, 6.54, 29.8], [1.89, 4.32, 28.3], [3.85, 5.32, 26.96], [3.85, 1.22, 38.07], [1.89, 2.27, 36.74], [3.85, 3.32, 35.21], [1.89, 4.37, 33.88], [1.89, 2.2, 31.14], [3.85, 3.26, 29.83], [3.85, 1.04, 28.31], [1.88, 2.09, 27.02], [1.89, 17.58, 38.07], [3.85, 18.62, 36.74], [1.89, 0.05, 35.21], [3.85, 1.1, 33.88], [3.85, 18.54, 31.1], [1.89, 19.61, 29.83], [1.89, 17.43, 28.24], [3.85, 18.48, 26.94], [3.85, 14.31, 38.07], [1.89, 15.35, 36.74], [3.85, 16.41, 35.21], [1.89, 17.46, 33.88], [1.89, 15.28, 31.06], [3.85, 16.33, 29.75], [3.85, 14.14, 28.18], [1.89, 15.23, 26.91]], "largest_force_eV_per_A": 0.016}, "run_times": ["structure search with the learned potential PET-MAD and D3 (118 atoms): 117 s on 16 vCPUs (AMD EPYC).", "r²SCAN+rVV10 potentials and edges of a bulk crystal in our DFT code (2 atoms): 4 s on 16 vCPUs (AMD EPYC).", "HSE06 band edges of a bulk crystal in our DFT code (2 atoms): 5 s on 16 vCPUs (Intel Xeon).", "r²SCAN+rVV10 relaxation of a slab in our DFT code, 3 runs (48 to 118 atoms): 28 to 286 s each on 16 vCPUs (AMD EPYC).", "r²SCAN+rVV10 single point of a slab in our DFT code, 3 runs (48 to 118 atoms): 40 to 229 s each on 16 vCPUs (AMD EPYC)."]}